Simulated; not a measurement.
{"step": "NH2NH* → NH2* + NH*", "face": "β-Mo₂N(001)", "method": "r²SCAN+rVV10 single points in two plane-wave PAW programs, our DFT code and VASP 6.6.1 (at 600 eV, mostly on its GW or hard potentials, with real-space projectors and from a rough start in RPBE), on a saddle and the minima on its two sides, as rev-vdW-DF2 made them from a learned potential's path. They share the slab of 108 atoms, the k-mesh and the smearing. Both values are without spin, so that they can be compared. rev-vdW-DF2 found no moment at the saddle, though r²SCAN may have a lower, magnetic state. The minima needn't be the lowest states of the reactants and products, and a star marks what is adsorbed. This tests the programs, and says nothing of the functional's own error.", "bonded": {"before": "N to 2 Mo; N to 1 Mo", "top": "N to 2 Mo; N to 1 Mo", "after": "N to 2 Mo; N to 1 Mo"}, "top_above_the_minimum_before_it_eV": {"our DFT code": 0.666, "VASP": 0.664, "difference": "0.002 eV, 0.3% of their mean size"}, "top_above_the_minimum_after_it_eV": {"our DFT code": 1.849, "VASP": 1.848, "difference": "0.001 eV, 0.1% of their mean size"}, "run_times": ["r²SCAN+rVV10 single point on a slab in our DFT code, with a search for lower electronic states, 3 runs (113 atoms): 204 to 451 s each on 16 vCPUs (AMD EPYC, Intel Xeon)."]}